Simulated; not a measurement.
{"series": "Adsorption of the compounds MMe3 on bare anatase TiO₂(101)", "what_changes": "the central atom M", "about": "These values are gathered from the members' own records, and the series may have further members that aren't given here. A pair of members is compared in the methods that have both. The methods disagree on it if two put it in opposite orders, each by more than any stated margin, and it's otherwise too close to tell if one is within that margin. Signs are counted likewise. A percentage is null where the mean size is within the margin. Agreement between methods doesn't show that they're right.", "quantities": [{"quantity": "adsorption energy, in eV", "methods_and_checks": ["Plane-wave PAW DFT, with one adsorbate in a periodic slab's cell. A learned potential proposed the poses, r²SCAN+rVV10 relaxed the best, and the other functionals took its lowest structure, which they relaxed again on metals and left as it was elsewhere, so another form may be lower in them. Each value is for the lowest structure found in which the adsorbate stays whole, counted from the clean slab and the free adsorbate, and is negative for binding. A member that reacted in every start, or in effect in its lowest structure, is missing. Reactions weren't searched for and no barrier was calculated, so a member with no remark on a lower product may be only metastable too. Members can also differ in their cell, as each one's coverage shows, and unlike surfaces in their slab's thickness and in how fully they're ended."], "members": [{"member": "BMe3", "note": "0.9 per nm²; H partly bonded to the surface's Ti at 2.59 Å; its class is unchecked against measurements", "r²SCAN+rVV10": -0.64, "rev-vdW-DF2": -0.48, "RPBE-D3": -0.62, "HSE06-D3": -0.68, "ωB97M-V": -0.67}, {"member": "AlMe3", "note": "0.9 per nm²; Al bonded to the surface's O at 1.82 Å; counted from the monomer, though its vapour can be largely dimers; its class is unchecked against measurements", "r²SCAN+rVV10": -1.65, "rev-vdW-DF2": -1.37, "RPBE-D3": -1.37, "HSE06-D3": -1.8, "ωB97M-V": -1.59}, {"member": "GaMe3", "note": "0.9 per nm²; Ga bonded to the surface's O at 2.13 Å; its class is unchecked against measurements", "r²SCAN+rVV10": -1.13, "rev-vdW-DF2": -0.85, "RPBE-D3": -1.0, "HSE06-D3": -1.21, "ωB97M-V": -1.11}, {"member": "InMe3", "note": "0.9 per nm²; In bonded to the surface's O at 2.35 Å; its class is unchecked against measurements", "r²SCAN+rVV10": -1.2, "rev-vdW-DF2": -0.89, "RPBE-D3": -1.02, "HSE06-D3": -1.28, "ωB97M-V": -1.18}], "agreement": {"margin": 0.05, "all methods": {"on_each_member's_sign": {"agree": 4, "disagree": 0}, "on_each_pair's_order": {"agree": 5, "disagree": 0, "too_close_to_tell": 1}}, "rev-vdW-DF2 against r²SCAN+rVV10": {"on_each_member's_sign": {"agree": 4, "disagree": 0}, "on_each_pair's_order": {"agree": 5, "disagree": 0, "too_close_to_tell": 1}, "mean_difference": 0.257, "mean_absolute_difference_as_percent_of_the_mean_size": 22.3, "mean_absolute_difference_in_changes_between_members_as_percent_of_their_mean_size": 14.5}, "RPBE-D3 against r²SCAN+rVV10": {"on_each_member's_sign": {"agree": 4, "disagree": 0}, "on_each_pair's_order": {"agree": 5, "disagree": 0, "too_close_to_tell": 1}, "mean_difference": 0.152, "mean_absolute_difference_as_percent_of_the_mean_size": 13.2, "mean_absolute_difference_in_changes_between_members_as_percent_of_their_mean_size": 26.8}, "HSE06-D3 against r²SCAN+rVV10": {"on_each_member's_sign": {"agree": 4, "disagree": 0}, "on_each_pair's_order": {"agree": 6, "disagree": 0}, "mean_difference": -0.0875, "mean_absolute_difference_as_percent_of_the_mean_size": 7.6, "mean_absolute_difference_in_changes_between_members_as_percent_of_their_mean_size": 10.6}, "ωB97M-V against r²SCAN+rVV10": {"on_each_member's_sign": {"agree": 4, "disagree": 0}, "on_each_pair's_order": {"agree": 6, "disagree": 0}, "mean_difference": 0.0175, "mean_absolute_difference_as_percent_of_the_mean_size": 2.8, "mean_absolute_difference_in_changes_between_members_as_percent_of_their_mean_size": 8.7}}}]}